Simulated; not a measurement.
{"reaction": "V(N(CH3)2)4 + Si2H6 → VH(N(CH3)2)3 + CH3N(CH3)SiH2SiH3", "what": "Exchange of ligands in the gas: N(CH3)2 on V changes places with H on the Si of Si2H6.", "about": "One reaction of two uncharged molecules in the gas. The first is a precursor for atomic layer or chemical vapour deposition, a fragment of one or the product of its earlier exchanges, and the other a co-reactant, etchant, by-product or radical that it may meet. Such reactions run where doses overlap, and are only analogues of those on a surface. The reaction was listed by rule, so the same pair may react faster in another way, and its molecules may never have been made. Each is taken as a monomer, though some, such as BH3 and many of Al's, dimerise. Formulas show which atoms are joined, and no multiple bonds.", "method": {"program": "PySCF 2.15.1, in Gaussian basis sets with density fitting. Elements beyond Kr have scalar-relativistic core potentials, and lighter ones no relativity.", "search": "The learned potential OrbMol-v2 searched each molecule's shapes, conformers and spins. It sought the path from random guesses with the bonds half made, and by drawing the free molecules together, and followed each saddle down on both sides. Isomers of one complex are taken to interconvert freely.", "structures": "The lowest few forms of each molecule and the lowest path's saddles were relaxed in ωB97X-D3(BJ), in def2-TZVP with def2-SVP on C and H. So were that path's intermediates, and the reactants' complex and the deepest one where the potential binds them by over 34 kJ/mol, in one whole spin. That functional also gave the harmonic vibrations (by finite differences), the dipoles, the Mayer bond orders and the Hirshfeld charges, whose free atoms are spherical, spin-restricted Hartree–Fock ones.", "energies": "Single points on those structures in def2-TZVPD, with no counterpoise correction. ωB97M-V is the main method, and each molecule has the spin that is lowest in it. Open shells are unrestricted, and so is a singlet saddle, pair's complex or molecule with a partly filled d shell, where ωB97X-D3(BJ) finds that lower. Those states were tested for stability only in that functional, from which the others start. The d⁰ molecules of Cr, Ru and Os were tested too, unless a doubt says otherwise, but are taken as open shells only where all four functionals prefer that by 8 kJ/mol or more, since exact exchange favours it. Other singlet molecules are restricted and untested. r²SCAN has no exact exchange, and usually puts barriers too low. Spin–orbit coupling is left out, but for the levels of free O, OH and halogen atoms, which are from separate first-order PBE0 runs in our DFT code.", "thermal_terms": "Ideal gases at 1 bar, of rigid rotors with unscaled harmonic vibrations, each in one conformer. The entropy of modes under about 100 cm⁻¹ is damped by Grimme's formula. All the methods share these terms.", "rates": "Transition-state theory from the free reactants over each saddle, with Eckart's tunnelling. That is in series with their meeting, as hard spheres 5 Å across, and with the products' parting, by detailed balance with such a meeting (or for a single product, with its falling apart at kT/h). They're forward rates, in the limit of high pressure, with any complex in a steady state. An error of 10 kJ/mol changes one eightfold at 300 °C. The shared entropies' error can be tenfold too, and isn't in the spread."}, "known_errors": ["Against measurements on small molecules, ωB97M-V missed three of our five marks. Its reaction enthalpies are off by 7 kJ/mol on average (8%) in 27 cases with no transition metal, which passed, and by 20 (24%) in 14 with one, which missed. Its 16 rates of abstraction are off threefold on average, which passed. Its 12 other rates are off twentyfold, and their changes between like cases by 106%, which missed. The worst are its only two of transition metals: Ti(NMe2)4 with NH3 is ten million times too slow, for no known reason, and Fe(CO)4 with H2, which changes spin, 20,000 times too fast. Its 20 activation energies are off by 7 kJ/mol (42%), which missed. In that order CCSD(T), which lacks that Ti case, is off by 6%, 16%, elevenfold, eightfold and 21%. Four more cases have no calculated rate. Nearly all the rates are of silanes and germanes, and none is of Mo, W, Ru, Rh or Ir, nor of an exchange between centres, a silylation, an addition to an oxo or a transfer of O.", "In 47 random cases with a rate, most of them small, a separate search from other random starts gave one over ten times higher in 1 (2%), by 300,000 times, and over ten times lower in 2.", "DFT refines only the potential's lowest saddle for a stage, unless that fails. "], "molecules": {"V(N(CH3)2)4": {"spin": "doublet", "reacting_bonds": ["V–N 1.85 Å, order 0.95"], "charges_e": ["V +0.43"], "dipole_D": 0.0, "symmetry_number": 4}, "Si2H6": {"spin": "singlet", "reacting_bonds": ["Si–H 1.49 Å, order 0.95"], "charges_e": ["Si +0.20"], "dipole_D": 0.0, "symmetry_number": 6}, "VH(N(CH3)2)3": {"spin": "doublet", "reacting_bonds": ["V–H 1.66 Å, order 0.94"], "charges_e": ["V +0.36"], "dipole_D": 2.01, "symmetry_number": 1}, "CH3N(CH3)SiH2SiH3": {"spin": "singlet", "reacting_bonds": ["Si–N 1.72 Å, order 1.12"], "charges_e": ["Si +0.26"], "dipole_D": 1.26, "symmetry_number": 1}}, "reaction_enthalpy_at_298_K_kJ_mol": {"ωB97M-V": 52.5, "PW6B95-D3(BJ)": 59.3, "PBE0-D3(BJ)": 60.1, "r²SCAN-D4": 66.7, "range": "14.2 kJ/mol, 24% of their mean size", "signs": "agree"}, "of_which_zero_point_kJ_mol": 0.3, "reaction_entropy_at_298_K_J_mol_K": 43.5, "ωB97M-V_reaction_free_energy_at_1_bar_kJ_mol": {"100 °C": 36.3, "200 °C": 31.9, "300 °C": 27.6, "400 °C": 23.3}, "paths": [{"whole_spin": "doublet", "tries": 200, "path": "The lowest found. A lower one may exist.", "stages": [{"saddle_between": "the reactants' complex and the products' complex, by descents on the potential, whose saddle is like this one", "imaginary_mode_cm-1": "89i", "enthalpy_over_the_free_reactants_at_298_K_kJ_mol": {"ωB97M-V": 43.4, "PW6B95-D3(BJ)": 36.7, "PBE0-D3(BJ)": 38.3, "r²SCAN-D4": 41.8, "range": "6.7 kJ/mol, 17% of their mean size", "signs": "agree"}, "of_which_zero_point_kJ_mol": 13.9, "entropy_at_298_K_J_mol_K": -195.9, "parting": ["V–N 2.05 Å, order 0.51", "Si–H 1.60 Å, order 0.57"], "forming": ["V–H 1.89 Å, order 0.33", "Si–N 1.93 Å, order 0.62"], "other_bonds_between_the_two": ["V–Si 2.89 Å, order 0.19"], "charge_on_the_first_reactants_atoms_e": 0.2, "spin_on_them": 0.98, "structure_Å": "V 0.00 0.00 0.00; C -1.07 0.97 -2.62; H -1.98 0.44 -2.33; H -1.35 1.98 -2.98; H -0.61 0.43 -3.47; N -0.14 1.08 -1.50; C 1.04 1.84 -1.92; H 1.79 1.88 -1.11; H 0.76 2.88 -2.18; H 1.51 1.38 -2.81; C -1.22 -1.37 2.24; H -0.44 -1.06 2.95; H -2.11 -1.68 2.81; H -0.85 -2.25 1.69; N -1.55 -0.29 1.31; C -2.05 0.87 2.03; H -2.18 1.72 1.34; H -1.35 1.17 2.82; H -3.04 0.65 2.49; C 1.85 0.46 2.21; H 1.44 0.65 3.22; H 1.95 -0.63 2.09; H 2.87 0.90 2.18; N 1.01 1.02 1.18; C 0.85 2.45 1.32; H 0.16 2.84 0.56; H 1.82 2.97 1.21; H 0.45 2.72 2.32; C 2.49 -1.25 -0.60; H 3.12 -1.99 -0.07; H 2.80 -0.25 -0.29; H 2.72 -1.35 -1.68; N 1.08 -1.47 -0.33; C 0.67 -2.78 -0.80; H 0.77 -2.89 -1.89; H -0.38 -2.99 -0.55; H 1.29 -3.57 -0.33; Si -2.74 -0.91 -0.08; H -3.28 0.43 -0.43; H -1.34 -1.05 -0.82; H -3.60 -1.56 1.00; Si -3.51 -2.31 -1.84; H -2.95 -3.69 -1.66; H -3.05 -1.86 -3.19; H -5.00 -2.48 -1.90"}]}], "rates": {"°C": [100, 200, 300, 400], "log10_rate_constant_cm3_per_molecule_and_s": {"ωB97M-V": [-22.7, -21.2, -20.1, -19.4], "PW6B95-D3(BJ)": [-21.7, -20.4, -19.5, -18.9], "PBE0-D3(BJ)": [-22.0, -20.6, -19.7, -19.0], "r²SCAN-D4": [-22.5, -21.0, -20.0, -19.3], "range": [1.0, 0.8, 0.6, 0.5]}, "ωB97M-V_log10_chance_per_collision": [-13.2, -11.7, -10.7, -10.0], "ωB97M-V_limited_at_300_°C_by": "a saddle", "ωB97M-V_tunnelling_factor_at_the_highest_saddle": [1.0, 1.0, 1.0, 1.0]}, "run_times": ["search over shapes, conformers and spins, with the learned potential OrbMol-v2, 2 runs (29 to 37 atoms): 144 to 221 s each on 16 vCPUs (AMD EPYC).", "ωB97X-D3(BJ) relaxations and vibrations, and single points in four functionals, in PySCF, 2 runs (29 to 37 atoms): 4,720 to 9,527 s each on 16 vCPUs (AMD EPYC).", "search over shapes, conformers and spins, with the learned potential OrbMol-v2, 2 runs (8 to 16 atoms): 16 to 35 s each on 4 vCPUs (AMD EPYC, Intel Xeon).", "ωB97X-D3(BJ) relaxations and vibrations, and single points in four functionals, in PySCF (8 atoms): 60 s on 4 vCPUs (AMD EPYC).", "ωB97X-D3(BJ) relaxations and vibrations, and single points in four functionals, in PySCF (16 atoms): 372 s on 8 vCPUs (AMD EPYC).", "search for a reaction's path, with the learned potential OrbMol-v2 (45 atoms): 5,495 s on 16 vCPUs (AMD EPYC).", "ωB97X-D3(BJ) saddle search and vibrations, and single points in four functionals, in PySCF (45 atoms): 29,826 s on 32 vCPUs (AMD EPYC).", "search for a reaction's path, with the learned potential OrbMol-v2 (45 atoms): 4,120 s on 32 vCPUs (AMD EPYC)."]}